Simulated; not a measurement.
{"series": "N replaced by 3 Cl, on bare VN(100)", "what_changes": "the coverage", "about": "These values are gathered from the members' own records, and the series may have further members that aren't given here. A pair of members is compared in the methods that have both. The methods disagree on it if two put it in opposite orders, each by more than any stated margin, and it's otherwise too close to tell if one is within that margin. Signs are counted likewise. A percentage is null where the mean size is within the margin. Agreement between methods doesn't show that they're right.", "quantities": [{"quantity": "the mean energy of N(surface) + 3 HCl(g) → 3 Cl(surface) + NH₃(g), in eV", "methods_and_checks": ["r²SCAN+rVV10, on the lowest structures that a search on learned potentials and DFT's relaxations found. A mean or a change counts from the starting surface. RPBE and rev-vdW-DF2 are single points on the r²SCAN+rVV10 structures and lattice, and of those only rev-vdW-DF2 has dispersion. The cell keeps the untreated lattice, so a modified layer can be strained. Energies have no zero-point, thermal or spin–orbit terms, and none is a barrier. These values haven't been checked against measurements."], "members": [{"member": "1.5 per nm², or 1/8 for each (1×1) cell of the unreconstructed face", "note": "The added atoms lie on the surface, and break none of its back bonds. Its own record lists a doubt.", "r²SCAN+rVV10": -2.95, "RPBE": -1.7, "rev-vdW-DF2": -2.31}, {"member": "3.0 per nm², or 1/4 for each (1×1) cell of the unreconstructed face", "note": "Back bonds broken in the cell, besides those of the atoms that were exchanged: 3. Added atoms that lie beneath a neighbour: 0. Atoms other than H, N, O, S and halogens that lie over 1.2 Å from the starting places that they best match: 1 V (up to 5.1 Å; 1 lifted by over 1.5 Å, and at most 2.2). New bonds among the surface's own atoms: 1 V–N. Its own record lists a doubt.", "r²SCAN+rVV10": -3.06, "RPBE": -1.44, "rev-vdW-DF2": -2.32}, {"member": "6.0 per nm², or 1/2 for each (1×1) cell of the unreconstructed face", "note": "Back bonds broken in the cell, besides those of the atoms that were exchanged: 7. Added atoms that lie beneath a neighbour: 5. Atoms other than H, N, O, S and halogens that lie over 1.2 Å from the starting places that they best match: 4 V (up to 6.3 Å; 4 lifted by over 1.5 Å, and at most 3.9). New bonds among the surface's own atoms: 2 V–N. Its own record lists a doubt.", "r²SCAN+rVV10": -2.36, "RPBE": -0.69, "rev-vdW-DF2": -1.4}], "agreement": {"margin": 0.03, "all methods": {"on_each_member's_sign": {"agree": 3, "disagree": 0}, "on_each_pair's_order": {"agree": 2, "disagree": 1}}, "RPBE against r²SCAN+rVV10": {"on_each_member's_sign": {"agree": 3, "disagree": 0}, "on_each_pair's_order": {"agree": 2, "disagree": 1}, "mean_difference": 1.51, "mean_absolute_difference_as_percent_of_the_mean_size": 54.2, "mean_absolute_difference_in_changes_between_members_as_percent_of_their_mean_size": 60.0}, "rev-vdW-DF2 against r²SCAN+rVV10": {"on_each_member's_sign": {"agree": 3, "disagree": 0}, "on_each_pair's_order": {"agree": 2, "disagree": 0, "too_close_to_tell": 1}, "mean_difference": 0.78, "mean_absolute_difference_as_percent_of_the_mean_size": 28.0, "mean_absolute_difference_in_changes_between_members_as_percent_of_their_mean_size": 45.7}}}, {"quantity": "the change of the work function, in eV", "methods_and_checks": [{"for": ["1.5 per nm², or 1/8 for each (1×1) cell of the unreconstructed face"], "about": "r²SCAN+rVV10, on the lowest structures that a search on learned potentials and DFT's relaxations found. A mean or a change counts from the starting surface. RPBE and rev-vdW-DF2 are single points on the r²SCAN+rVV10 structures and lattice, and of those only rev-vdW-DF2 has dispersion. The cell keeps the untreated lattice, so a modified layer can be strained. Energies have no zero-point, thermal or spin–orbit terms, and none is a barrier. These values haven't been checked against measurements."}, {"for": ["3.0 per nm², or 1/4 for each (1×1) cell of the unreconstructed face", "6.0 per nm², or 1/2 for each (1×1) cell of the unreconstructed face"], "about": "r²SCAN+rVV10, on the lowest structures that a search on learned potentials and DFT's relaxations found. A mean or a change counts from the starting surface. RPBE and rev-vdW-DF2 are single points on the r²SCAN+rVV10 structures and lattice, and of those only rev-vdW-DF2 has dispersion. The cell keeps the untreated lattice, so a modified layer can be strained. Energies have no zero-point, thermal or spin–orbit terms, and none is a barrier. These values haven't been checked against measurements. A rebuilt layer's shift of levels depends on the structure that its search ended in, which all the methods share. In 76 such layers a second search moved it by a mean 22% (0.24 eV) in r²SCAN+rVV10, and by up to 2 eV, with a change of sign. It moved 78 plain overlayers' shifts by a mean 4%, and seven of those by 0.05 to 0.5 eV."}], "members": [{"member": "1.5 per nm², or 1/8 for each (1×1) cell of the unreconstructed face", "note": "Its own record lists a doubt.", "r²SCAN+rVV10": 2.23, "RPBE": 1.94, "rev-vdW-DF2": 1.68}, {"member": "3.0 per nm², or 1/4 for each (1×1) cell of the unreconstructed face", "note": "Its own record lists a doubt.", "r²SCAN+rVV10": 1.66, "RPBE": 1.44, "rev-vdW-DF2": 1.21}, {"member": "6.0 per nm², or 1/2 for each (1×1) cell of the unreconstructed face", "note": "Its own record lists a doubt.", "r²SCAN+rVV10": 2.13, "RPBE": 1.93, "rev-vdW-DF2": 1.6}], "agreement": {"margin": 0.03, "all methods": {"on_each_member's_sign": {"agree": 3, "disagree": 0}, "on_each_pair's_order": {"agree": 2, "disagree": 0, "too_close_to_tell": 1}}, "RPBE against r²SCAN+rVV10": {"on_each_member's_sign": {"agree": 3, "disagree": 0}, "on_each_pair's_order": {"agree": 2, "disagree": 0, "too_close_to_tell": 1}, "mean_difference": -0.237, "mean_absolute_difference_as_percent_of_the_mean_size": 11.8, "mean_absolute_difference_in_changes_between_members_as_percent_of_their_mean_size": 15.8}, "rev-vdW-DF2 against r²SCAN+rVV10": {"on_each_member's_sign": {"agree": 3, "disagree": 0}, "on_each_pair's_order": {"agree": 3, "disagree": 0}, "mean_difference": -0.51, "mean_absolute_difference_as_percent_of_the_mean_size": 25.4, "mean_absolute_difference_in_changes_between_members_as_percent_of_their_mean_size": 17.5}}}, {"quantity": "the energy to take off VCl(g), in eV", "methods_and_checks": ["r²SCAN+rVV10. Each value is one local removal from the lowest structure that a search found, with ligands from within 5 Å. What stays behind was only relaxed, so a value is an upper bound, and can jump by several eV between members with the atom that was within reach and how well its hole heals. All the methods share those structures, so their agreement doesn't make such a jump a trend in etching. None has been checked against a measurement. RPBE and rev-vdW-DF2 are single points on the r²SCAN+rVV10 structures and lattice, and of those only rev-vdW-DF2 has dispersion. The cell keeps the untreated lattice, so a modified layer can be strained. Energies have no zero-point, thermal or spin–orbit terms, and none is a barrier."], "members": [{"member": "1.5 per nm², or 1/8 for each (1×1) cell of the unreconstructed face", "note": "Bonds cut: 5 V–N and 1 V–Cl. It had none of its 1 ligand, and took 1 from other atoms. Its own record lists a doubt.", "r²SCAN+rVV10": 6.02, "RPBE": 4.83, "rev-vdW-DF2": 6.2}, {"member": "6.0 per nm², or 1/2 for each (1×1) cell of the unreconstructed face", "note": "Bonds cut: 4 V–Cl and 1 V–N. It had 1 of its 1 ligand already. Its own record lists a doubt.", "r²SCAN+rVV10": 5.35, "RPBE": 3.9, "rev-vdW-DF2": 4.9}], "agreement": {"margin": 0.03, "all methods": {"on_each_member's_sign": {"agree": 2, "disagree": 0}, "on_each_pair's_order": {"agree": 1, "disagree": 0}}, "RPBE against r²SCAN+rVV10": {"on_each_member's_sign": {"agree": 2, "disagree": 0}, "on_each_pair's_order": {"agree": 1, "disagree": 0}, "mean_difference": -1.32, "mean_absolute_difference_as_percent_of_the_mean_size": 23.2, "mean_absolute_difference_in_changes_between_members_as_percent_of_their_mean_size": 38.8}, "rev-vdW-DF2 against r²SCAN+rVV10": {"on_each_member's_sign": {"agree": 2, "disagree": 0}, "on_each_pair's_order": {"agree": 1, "disagree": 0}, "mean_difference": -0.135, "mean_absolute_difference_as_percent_of_the_mean_size": 5.5, "mean_absolute_difference_in_changes_between_members_as_percent_of_their_mean_size": 94.0}}}, {"quantity": "the energy to take off VCl₄(g), in eV", "methods_and_checks": ["r²SCAN+rVV10. Each value is one local removal from the lowest structure that a search found, with ligands from within 5 Å. What stays behind was only relaxed, so a value is an upper bound, and can jump by several eV between members with the atom that was within reach and how well its hole heals. All the methods share those structures, so their agreement doesn't make such a jump a trend in etching. None has been checked against a measurement. RPBE and rev-vdW-DF2 are single points on the r²SCAN+rVV10 structures and lattice, and of those only rev-vdW-DF2 has dispersion. The cell keeps the untreated lattice, so a modified layer can be strained. Energies have no zero-point, thermal or spin–orbit terms, and none is a barrier."], "members": [{"member": "3.0 per nm², or 1/4 for each (1×1) cell of the unreconstructed face", "note": "Bonds cut: 1 V–N and 4 V–Cl. It had 4 of its 4 ligands already. Its own record lists a doubt.", "r²SCAN+rVV10": 3.68, "RPBE": 0.16, "rev-vdW-DF2": 2.16}, {"member": "6.0 per nm², or 1/2 for each (1×1) cell of the unreconstructed face", "note": "Bonds cut: 6 V–Cl and 1 V–N. It had 4 of its 4 ligands, but by the net change it left 1 of those behind, and took 1 from other atoms. Its own record lists a doubt.", "r²SCAN+rVV10": 3.61, "RPBE": 0.57, "rev-vdW-DF2": 2.12}], "agreement": {"margin": 0.03, "all methods": {"on_each_member's_sign": {"agree": 2, "disagree": 0}, "on_each_pair's_order": {"agree": 0, "disagree": 1}}, "RPBE against r²SCAN+rVV10": {"on_each_member's_sign": {"agree": 2, "disagree": 0}, "on_each_pair's_order": {"agree": 0, "disagree": 1}, "mean_difference": -3.28, "mean_absolute_difference_as_percent_of_the_mean_size": 90.0, "mean_absolute_difference_in_changes_between_members_as_percent_of_their_mean_size": 685.7}, "rev-vdW-DF2 against r²SCAN+rVV10": {"on_each_member's_sign": {"agree": 2, "disagree": 0}, "on_each_pair's_order": {"agree": 1, "disagree": 0}, "mean_difference": -1.5, "mean_absolute_difference_as_percent_of_the_mean_size": 41.3, "mean_absolute_difference_in_changes_between_members_as_percent_of_their_mean_size": 42.9}}}]}